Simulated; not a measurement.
{"formula": "Ag2TiTe3O12", "space_group": "C2/m", "property": "band gap", "method": {"name": "HSE06, without phonons or spin–orbit coupling, but for the values that name the coupling", "program": "dft", "known_error": "In our tests on 25 oxides of early transition metals to which it gave 2 to 4 eV, HSE06 missed the measured gap, mostly an edge of absorption, by 0.4 eV on average, and was usually too wide."}, "notes": ["The change that spin–orbit coupling makes to the gap is from HSE06 made self-consistent with it.", "Coordinates of k are in the reciprocal axes of the conventional cell."], "values": {"band_gap_eV": 2.5, "gap_type": "indirect", "valence_top_at": "zone-boundary point k = (1, 0, 0)", "conduction_bottom_at": "Γ", "least_direct_gap_eV": 2.67, "least_direct_gap_at": "Γ", "band_gap_with_spin_orbit_eV": 2.47, "least_direct_gap_with_spin_orbit_eV": 2.57}, "structure": {"cell": {"a": 12.376, "b": 7.145, "c": 7.17, "beta": 124.85}, "sites": [["Ag", "4e", 0.25, 0.25, 0], ["Ti", "2c", 0, 0, 0.5], ["Te", "2a", 0, 0, 0], ["Te", "4f", 0.25, 0.25, 0.5], ["O", "4i", 0.0679, 0, 0.8225], ["O", "4i", 0.3215, 0, 0.5659], ["O", "8j", 0.1283, 0.1909, 0.5677], ["O", "8j", 0.1268, 0.1968, 0.1752]], "relaxed_in": "r²SCAN", "starting_structure": "a guess, made by putting other elements into another crystal's structure, and relaxing or resizing it with learned potentials"}, "ground_state": {"method": "r²SCAN", "program": "dft", "energy_above_hull_meV_per_atom": 0, "band_gap_eV": 1.39, "band_gap_with_spin_orbit_eV": 1.35, "magnetic_order": "none"}, "run_times": {"this_property": ["HSE06 single point with band energies (18 atoms, 4×4×4 k-mesh, bands at 1 k-point): 47 s on 16 vCPUs (AMD EPYC).", "HSE06 single point (18 atoms, 16 k-points): 12 s on 16 vCPUs (AMD EPYC).", "HSE06+SOC single point (18 atoms, 16 k-points): 71 s on 16 vCPUs (AMD EPYC).", "Together these used 35 vCPU-minutes."]}}